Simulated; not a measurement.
{"property": "local vibrational modes of a defect", "host": "4H-SiC", "formula": "SiC", "defect": "F on a site of C", "symbol": "F_C", "charge": "+3", "space_group_of_the_host": "P6_3mc", "series": ["Local modes of an atom on a site of C in 4H-SiC", "Local modes of F_C in 4H-SiC, by charge", "Local modes of F_C(+3) across hosts"], "method": "Every value is calculated by DFT, and not measured, in the plane-wave PAW program VASP 6.6.1, and is in the meta-GGA r²SCAN unless it's under another method's name. The cell has 96 sites, on the lattice of r²SCAN in our DFT code, with one mean-value k-point, a cutoff of 500 eV and the PAW files C_GW_new, F_GW_new and Si. Its charge has a uniform background, and its forces no correction for that. Each run began with a rough one in PBEsol, from neutral atoms, whose mismatch in charge can set off a BRMIX warning there. The form and spin that it starts from were the lowest at this charge in HSE06, in a search of many sites, shapes and spins in our DFT code, on an earlier build, in which this charge is stable for some Fermi levels. That leaves out states whose carrier spreads into the host's bands. Such a search misses a lower form in about 4% of cases. r²SCAN relaxed that start, and moved the light atom (F#1) by ±0.02 Å along three axes. The other force constants began as the perfect supercell's in r²SCAN, with guessed springs for new bonds. Those that a local mode needs were then calculated, by further moves along it, until at least 95% of it lay along calculated moves. That analysis is by our own code. To compare methods, the screened hybrid HSE06 and the GGAs PBEsol and RPBE were each set to relax the defect in that cell, and to move one light atom there along its stiffest axis. All keep that one lattice. Each method's own would change its values. There is no dispersion term, spin–orbit coupling, temperature or zero-point expansion of the lattice.", "lab_check": "For modes of heavier atoms, r²SCAN passed a check against 45 measured lines in semiconductors, with none in an oxide. It found no mode for one. Its harmonic values of the rest were 2.0% off on average and 9% at worst, and its changes between defects in one host were 8% off, with the right sign in 269 of the 270 that were over 3%. HSE06 was about 2% off, and PBEsol and RPBE 3 to 4% too low. Over both H and heavier atoms, 45 isotope shifts were 4.6% off. Most of the measured lines were read in abstracts, reviews and tables, and no mode in a gap of the host's bands was among them.", "known_error": "In 95 defects in oxides, nitrides and other crystals with wide gaps, a cell of about twice this size changed local modes by 0.5% on average and 2.6% at most, but for one that relaxed otherwise. A 2×2×2 k-mesh changed those of about 120 defects by 0.2% on average and 3% at most. Harder PAW files at 950 eV changed 115 defects' modes by 0.5% on average and 7% at most. Moving every atom changed three defects' by at most 0.2%. A mode near a band's edge can count as local in one cell and not in another, and one can be missed if it's weakly localised, above all in a gap, or if it lies mostly on a displaced neighbour. Under 1,000 cm⁻¹ HSE06's values, which come from its forces, are now and then rough. ", "definitions": "A local mode here lies outside the perfect crystal's phonon bands (over 1% above their top, or in a gap and 2.5% clear of them), and has at least 30% of its kinetic energy on the light atoms and their neighbours. The defect's other atoms may have modes of their own, which are given apart, and only where they were calculated and lie over 2% above the bands. The point group is that of the atoms within about 3 Å of the defect, to 0.05 Å. Modes that it makes degenerate are given as one, at their mean, since the cell's shape and its k-points can split them, and can lower the point group too. Wavenumbers are harmonic unless they're called anharmonic, and are for each element's commonest isotope. Whether a mode shows in infrared absorption or Raman scattering isn't calculated. A light atom's force constants and own wavenumbers are with every other atom held, along its three principal axes, and aren't lines of a spectrum. Its quartiles are those of the wavenumbers among which its kinetic energy along that axis is shared once all atoms move. Inside the host's bands these are rough, since they rest mostly on the perfect crystal's force constants, and are no sharp lines. A small v is a vacancy.", "notes": ["PBEsol has no values, as by our test it relaxed to another structure, or put the unpaired electrons elsewhere.", "RPBE has no values, as by our test it relaxed to another structure, or put the unpaired electrons elsewhere."], "structure_in_r²SCAN": {"shape": "One F lies on a 4-fold site of C, with 4 Si at 1.89 to 2.32 Å.", "point_group": "Cs", "atoms_Å": {"F#1": "0.000 0.000 0.000", "Si#2": "-1.539 0.895 0.622", "Si#3": "0.160 -2.176 0.667", "Si#4": "1.977 0.962 0.670", "Si#5": "0.160 -0.087 -2.316"}, "largest_force_left_eV/Å": 0.004}, "electrons_in_r²SCAN": {"net_spin_μB": 0, "least_gap_within_one_spin_at_the_k_point_eV": 2.08, "energies_of_other_net_spins_above_it_unrelaxed_eV": {"2 μB": 2.1}}, "top_of_the_host's_phonon_bands_in_r²SCAN": "956 cm⁻¹, from the force constants of a perfect cell of 160 sites. Those lack the long-range field of the longest longitudinal optical waves, which may lie higher, or in a gap. Without that field a gap among the optical bands can also close, and a mode in it then isn't listed.", "local_modes": "In r²SCAN none was found about F#1, whose motion is shared among the host's own modes, or only weakly localised.", "light_atoms_in_r²SCAN": [{"atom": "F#1", "neighbours_Å": {"Si#2": 1.886, "Si#3": 2.282, "Si#4": 2.298, "Si#5": 2.323}, "principal_axes": [{"axis": "-0.82 0.43 0.38", "force_constant_eV/Å²": 4.38, "own_wavenumber_cm⁻¹": 251, "quartiles_cm⁻¹": [200, 200, 210]}, {"axis": "0.37 -0.10 0.92", "force_constant_eV/Å²": 3.44, "own_wavenumber_cm⁻¹": 222, "quartiles_cm⁻¹": [160, 160, 240]}, {"axis": "0.43 0.90 -0.08", "force_constant_eV/Å²": 3.02, "own_wavenumber_cm⁻¹": 208, "quartiles_cm⁻¹": [130, 130, 250]}]}], "own_wavenumber_of_F#1_along_its_stiffest_axis": {"by_method_cm⁻¹": {"r²SCAN": 251, "HSE06": 252, "r²SCAN with harder PAW files at 950 eV": 255}, "methods'_range_as_%_of_their_mean": 0.8}, "bonds_by_method_Å": {"F#1–Si#2": {"r²SCAN": 1.886, "HSE06": 1.886, "r²SCAN with harder PAW files at 950 eV": 1.895}}, "host_crystal": {"primitive_cell_Å": ["3.0779 0.0000 0.0000", "-1.5390 2.6655 0.0000", "0.0000 0.0000 10.0772"], "supercell_matrices": {"96 sites": [[4, 2, 0], [-2, 2, 0], [1, 2, 1]]}}, "run_times": ["r²SCAN relaxation, force constants and local modes, in VASP, in the small cell (96 atoms): 928 s on 16 vCPUs (AMD EPYC).", "HSE06 relaxation and displacements, in VASP, in the small cell (96 atoms): 462 s on 32 vCPUs (AMD EPYC).", "PBEsol relaxation and displacements, in VASP, in the small cell (96 atoms): 837 s on 16 vCPUs (AMD EPYC).", "RPBE relaxation and displacements, in VASP, in the small cell (96 atoms): 367 s on 16 vCPUs (AMD EPYC).", "r²SCAN relaxation and displacements, in VASP, in the small cell, with harder PAW files at 950 eV (96 atoms): 4,873 s on 16 vCPUs (AMD EPYC).", "r²SCAN single point at another spin, in VASP, in the small cell (96 atoms): 103 s on 16 vCPUs (AMD EPYC)."]}